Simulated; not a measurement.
{"material": "P6₃/mmc Tc(0001) on P-3m1 MgCl₂(0001)", "family": "metals on semiconductors and insulators", "design": {"substrate": "MgCl2", "film": "Tc", "fit": 1}, "method": "One abrupt interface between two stoichiometric slabs in vacuum, at 0 K, with the film strained to the substrate. Each crystal was relaxed beforehand in r²SCAN+rVV10 in VASP. The learned potential PET-MAD ranked its faces and endings, and with D3 chose the arrangement, and but for a ferromagnet set the film's thinning and inner displacements and each slab's far face, which DFT holds as they are. r²SCAN+rVV10 in our DFT code (PAW, 480 eV, dipole correction) relaxed up to 6 Å on each side of the interface, and the same atoms of each slab alone, for up to three pairs of endings. The values are those of the pair with the highest work of separation less what its two cuts cost in the potential. Band edges are those of the unstrained bulk crystals in HSE06, plus any spin–orbit shift from r²SCAN in VASP, lined up by the atoms' potentials in each slab's middle, and followed to the interface along any field there.", "check_against_measurements": {"summary": "The barriers were compared with published measurements on 249 pairs, whatever face was measured and with a pair's two barriers related by its measured gap, and were 0.45 eV off for electrons and 0.53 for holes (root mean square), with the largest misses on wide gaps. Their differences between two substrates under one metal beat predicting none, though for electrons only narrowly without the gaps of over 5 eV, but those between two metals on one substrate didn't: they were 0.44 eV off against 0.38, though 70% of those measured at 0.2 eV or more had the right sign. The works were compared with those of 62 pairs, mostly from liquid drops on ceramics or glass and then raised by 28% (the median by which the solid metals' calculated surface energies exceed their liquids' measured surface tensions), and were 0.76 J/m² too high on average, most of all on nitrides, SiC and diamond, and their differences were worse than predicting none (1.04 against 0.54 J/m²). The dipole is unchecked. Where two metals' barriers were calculated to differ by 0.65 eV or more, the measured difference was typically a third of that, so a ranking of metals is the calculation's, and may not hold in real contacts. The 25 electron barriers that were calculated at 0.6 eV or less, with 1.5 eV or more for holes, were 0.5 eV too low on average. About a fifth of the library was added after this comparison: most of its magnets, ordered alloys and semimetals, every crystal of over 24 atoms, and those with Pr, Nd or a noble gas. Eleven electron barriers with those metals, seven of them Cr's, were then 0.77 eV off, or 0.43 without Cr on BN, which was 2.2 eV too low. Three more were stopped unfinished.", "properties": {"electron barrier": {"bar": "missed, with an error in a change of substrate of 0.63 eV, against a bar of 0.40 and 1.31 for predicting no change", "least_change_taken_as_resolved": "0.65 eV"}, "hole barrier": {"bar": "missed, with an error in a change of substrate of 0.80 eV, against a bar of 0.40 and 1.71 for predicting no change", "least_change_taken_as_resolved": "0.8 eV"}}, "failed": {"a barrier's change between two metals on one substrate": "an error of 0.44 eV, against a bar of 0.40 and 0.38 for predicting no change", "work of separation": "an error in a change of 1.04 J/m², against a bar of 0.45 and 0.54 for predicting no change"}}, "known_limit": "Against measurements of liquid metals on crystals with a gap, this method's works of separation did worse than predicting no change. They are those of ideal, clean faces, and can be many times the measured ones, above all on diamond, SiC and nitrides.", "warnings": ["Nothing tests whether the two crystals would react, or whether this interface could be grown. Other faces, endings or oxygen contents can give very different values."], "substrate": {"formula": "MgCl2", "space_group": "P-3m1", "lattice_lengths_A": [3.615, 3.615, 5.845], "face": "(0001)", "cells_in_the_ending": 1, "outer_planes_before_relaxing": "Cl, Mg at 1.4 Å, Cl at 2.7 Å", "hse06_gap_eV": 7.0, "spin_orbit_coupling_included": false, "bare_ionisation_energy_eV": 8.91, "bare_electron_affinity_eV": 1.91}, "film": {"formula": "Tc", "space_group": "P6_3/mmc", "lattice_lengths_A": [2.733, 2.733, 4.377], "face": "(0001)", "cells_in_the_ending": 1, "outer_planes_before_relaxing": "Tc, Tc at 2.2 Å", "bare_work_function_eV": 4.77}, "fit": "7 cells of Tc(0001) on 4 of MgCl₂(0001), with [1-540] along [11-20], in 45.3 Å² and 90 atoms; the film is strained by +0.0% and +0.0% in the plane and +0.2% along its normal", "values": {"electron_barrier_eV": 1.76, "hole_barrier_eV": 5.25, "work_of_separation_J_per_m2": 0.33, "shortest_distance_across_A": 3.28, "interface_dipole_eV": 1.1}, "standard_errors": {}, "definitions": {"electron_barrier_eV": "The substrate's conduction edge less the Fermi level.", "hole_barrier_eV": "The Fermi level less the substrate's valence edge.", "work_of_separation_J_per_m2": "The energy to part the interface into two relaxed slabs, with the film still strained.", "shortest_distance_across_A": "The shortest distance between an atom of the substrate and one of the film.", "interface_dipole_eV": "How far joining raises the film's levels against the substrate's, from where a common vacuum level puts them."}, "search": ["the learned potential PET-MAD, with D3's dispersion, relaxed 32 placings, and has a work of separation of 0.48 J/m² for this one", "MgCl₂ ends, before relaxing and in one cell of its face, in Cl, Mg at 1.4 Å, Cl at 2.7 Å", "Tc ends, before relaxing and in one cell of its face, in Tc, Tc at 2.2 Å"], "other_endings": [], "bonding": "shortest distance across 3.28 Å (Tc–Cl, the film's atom first); contacts within 1.17 times their covalent radii and 0.7 Å of both atoms' shortest: none", "structure": {"cell_A": [[7.23, 0.0, 0.0], [-3.615, 6.261, 0.0], [0.0, 0.0, 48.0]], "symbols": "Cl Mg Cl Cl Mg Cl Cl Mg Cl Cl Mg Cl Cl Mg Cl Cl Mg Cl Cl Mg Cl Cl Mg Cl Cl Mg Cl Cl Mg Cl Cl Mg Cl Cl Mg Cl Cl Mg Cl Cl Mg Cl Cl Mg Cl Cl Mg Cl Tc Tc Tc Tc Tc Tc Tc Tc Tc Tc Tc Tc Tc Tc Tc Tc Tc Tc Tc Tc Tc Tc Tc Tc Tc Tc Tc Tc Tc Tc Tc Tc Tc Tc Tc Tc Tc Tc Tc Tc Tc Tc", "substrate_atoms": 48, "positions_from_the_learned_potential_A": [[1.8, 1.04, 7.1], [3.61, 6.26, 8.48], [-0.0, 2.08, 9.84], [1.81, 1.04, 12.94], [0.0, 0.0, 14.3], [-0.0, 2.09, 15.67], [1.81, 1.04, 18.78], [0.0, 0.0, 20.15], [-0.0, 2.09, 21.51], [1.77, 1.02, 24.54], [3.6, 6.26, 25.89], [-0.01, 2.07, 27.29], [-0.0, 4.17, 7.1], [5.42, 3.13, 8.48], [-1.81, 5.21, 9.84], [-0.0, 4.17, 12.94], [-1.81, 3.13, 14.3], [-1.81, 5.22, 15.67], [-0.0, 4.17, 18.78], [-1.81, 3.13, 20.15], [-1.81, 5.22, 21.51], [-0.01, 4.15, 24.54], [5.41, 3.1, 25.89], [-1.74, 5.17, 27.3], [5.42, 1.04, 7.1], [-0.01, 6.26, 8.48], [3.61, 2.08, 9.84], [5.42, 1.04, 12.94], [3.61, 0.0, 14.3], [3.61, 2.09, 15.67], [5.42, 1.04, 18.78], [3.61, 0.0, 20.15], [3.61, 2.09, 21.51], [5.42, 1.05, 24.55], [-0.02, 6.25, 25.81], [3.53, 2.02, 27.29], [3.61, 4.17, 7.1], [1.8, 3.13, 8.48], [1.8, 5.21, 9.84], [3.61, 4.17, 12.94], [1.81, 3.13, 14.3], [1.81, 5.22, 15.67], [3.61, 4.17, 18.78], [1.81, 3.13, 20.15], [1.81, 5.22, 21.51], [3.6, 4.16, 24.6], [1.78, 3.12, 25.88], [1.78, 5.29, 27.3], [1.48, 1.77, 40.9], [0.97, 3.26, 38.8], [1.48, 1.76, 36.59], [0.97, 3.25, 34.44], [1.5, 1.77, 32.23], [0.95, 3.26, 30.17], [-0.58, 3.55, 40.9], [-1.1, 5.05, 38.8], [-0.59, 3.55, 36.59], [-1.09, 5.05, 34.45], [-0.58, 3.58, 32.24], [-1.12, 5.05, 30.06], [6.13, 0.87, 40.9], [5.61, 2.37, 38.8], [6.13, 0.87, 36.59], [5.61, 2.37, 34.44], [6.13, 0.85, 32.24], [5.62, 2.36, 30.19], [-2.65, 5.34, 40.9], [0.45, 0.58, 38.8], [-2.65, 5.34, 36.59], [0.45, 0.57, 34.44], [-2.62, 5.35, 32.23], [0.46, 0.59, 30.17], [4.07, 2.66, 40.9], [3.55, 4.16, 38.8], [4.06, 2.66, 36.59], [3.55, 4.15, 34.44], [4.06, 2.65, 32.24], [3.55, 4.15, 30.19], [-0.06, 6.24, 40.9], [3.03, 1.47, 38.8], [-0.07, 6.24, 36.59], [3.03, 1.46, 34.45], [-0.06, 6.24, 32.15], [3.05, 1.5, 30.07], [2.0, 4.45, 40.9], [1.48, 5.94, 38.8], [2.0, 4.45, 36.59], [1.47, 5.94, 34.44], [1.99, 4.47, 32.23], [1.5, 5.92, 30.07]], "relaxed_positions_A": [[1.8, 1.04, 7.1], [3.61, 6.26, 8.48], [-0.0, 2.08, 9.84], [1.81, 1.04, 12.94], [0.0, 0.0, 14.3], [0.0, 2.09, 15.67], [1.81, 1.04, 18.78], [0.0, 0.0, 20.15], [0.0, 2.09, 21.51], [1.8, 1.04, 24.47], [3.61, 6.26, 25.84], [-0.01, 2.08, 27.2], [-0.0, 4.17, 7.1], [5.42, 3.13, 8.48], [-1.81, 5.21, 9.84], [0.0, 4.17, 12.94], [-1.81, 3.13, 14.3], [-1.81, 5.22, 15.67], [0.0, 4.17, 18.78], [-1.81, 3.13, 20.15], [-1.81, 5.22, 21.51], [-0.01, 4.17, 24.47], [5.41, 3.12, 25.84], [-1.8, 5.2, 27.21], [5.42, 1.04, 7.1], [-0.01, 6.26, 8.48], [3.61, 2.08, 9.84], [5.42, 1.04, 12.94], [3.61, 0.0, 14.3], [3.61, 2.09, 15.67], [5.42, 1.04, 18.78], [3.61, 0.0, 20.15], [3.61, 2.09, 21.51], [5.41, 1.04, 24.47], [-0.01, 6.25, 25.83], [3.59, 2.07, 27.2], [3.61, 4.17, 7.1], [1.8, 3.13, 8.48], [1.8, 5.21, 9.84], [3.61, 4.17, 12.94], [1.81, 3.13, 14.3], [1.81, 5.22, 15.67], [3.61, 4.17, 18.78], [1.81, 3.13, 20.15], [1.81, 5.22, 21.51], [3.61, 4.17, 24.48], [1.79, 3.13, 25.84], [1.8, 5.23, 27.2], [1.5, 1.77, 41.17], [0.98, 3.26, 39.07], [1.49, 1.76, 36.86], [0.98, 3.25, 34.75], [1.48, 1.77, 32.45], [0.96, 3.26, 30.43], [-0.57, 3.55, 41.17], [-1.08, 5.05, 39.07], [-0.57, 3.55, 36.86], [-1.08, 5.05, 34.75], [-0.59, 3.57, 32.45], [-1.11, 5.05, 30.41], [6.15, 0.87, 41.17], [5.63, 2.37, 39.07], [6.14, 0.87, 36.86], [5.63, 2.36, 34.75], [6.12, 0.87, 32.45], [5.61, 2.37, 30.44], [-2.63, 5.34, 41.17], [0.47, 0.58, 39.07], [-2.64, 5.34, 36.86], [0.46, 0.57, 34.75], [-2.65, 5.35, 32.45], [0.45, 0.58, 30.43], [4.08, 2.66, 41.17], [3.56, 4.16, 39.07], [4.08, 2.66, 36.86], [3.56, 4.15, 34.75], [4.06, 2.66, 32.45], [3.54, 4.16, 30.44], [-0.05, 6.24, 41.17], [3.05, 1.47, 39.07], [-0.05, 6.24, 36.86], [3.04, 1.46, 34.75], [-0.07, 6.25, 32.43], [3.03, 1.48, 30.41], [2.02, 4.45, 41.17], [1.5, 5.94, 39.07], [2.01, 4.45, 36.86], [1.49, 5.94, 34.75], [1.99, 4.46, 32.45], [1.49, 5.94, 30.41]], "largest_force_eV_per_A": 0.07}, "run_times": ["structure search with the learned potential PET-MAD and D3 (90 atoms): 101 s on 16 vCPUs (AMD EPYC).", "r²SCAN+rVV10 potentials and edges of a bulk crystal in our DFT code (3 atoms): 4 s on 16 vCPUs (AMD EPYC).", "HSE06 band edges of a bulk crystal in our DFT code (3 atoms): 5 s on 16 vCPUs (AMD EPYC).", "r²SCAN+rVV10 relaxation of a slab in our DFT code, 3 runs (42 to 90 atoms): 72 to 1,487 s each on 16 vCPUs (AMD EPYC, Intel Xeon).", "r²SCAN+rVV10 single point of a slab in our DFT code, 3 runs (42 to 90 atoms): 46 to 474 s each on 16 vCPUs (AMD EPYC)."]}